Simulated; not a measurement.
{"material": "R3c BiFeO₃(11-20) on F-43m GaN(110)", "family": "junctions of semiconductors and insulators", "design": {"substrate": "GaN F-43m", "film": "BiFeO3", "fit": 1}, "method": "One abrupt interface between two stoichiometric slabs in vacuum, at 0 K, with the film strained to the substrate. Indices are on the axes of each space group's standard setting. Each crystal was relaxed beforehand in r²SCAN+rVV10 in VASP. The learned potential PET-MAD ranked its faces and endings, and with D3 chose the arrangement, and but for magnetic metals and some other magnets set the film's thinning and inner displacements and each slab's far face, which DFT holds as they are. r²SCAN+rVV10 in our DFT code (PAW, 480 eV, dipole correction) relaxed up to 6 Å on each side of the interface, and the same atoms of each slab alone, for up to three pairs of endings. The values are those of the pair with the highest work of separation less the cost of its two cuts, which is the potential's less what the bare slabs gain in DFT. That pair's bare film is then compared, by its shape, with a table, made once beforehand, of the substrates that this library's calculations relaxed for the same cut of its face. Here the most like of them lies clearly above the lowest in a cell that tiles this one, of those with no more paired anions. So the film is also started from that lowest slab, strained to fit, and relaxed and run in the same way as the search's. It ends 0.20 J/m² lower, so the work of separation, the film's bare levels and the dipole are that film's. The field that carries the film's band edges to the interface in the joined cell is still fitted with the search's own film. Band edges are those of the unstrained bulk crystals in HSE06, plus any spin–orbit shift, lined up by the atoms' potentials in each slab's middle, and followed to the interface along any field there. The spin–orbit shifts of GaN are from r²SCAN in VASP.", "check_against_measurements": {"summary": "The valence offsets were compared with published measurements on 103 pairs, whatever face was measured, and the conduction offsets on 40, many of them derived from measured gaps. They were 0.91 and 0.93 eV off (root mean square). Half of the valence offsets were within 0.38 eV, but 19 missed by over 1 eV, and the worst by 3.9 eV. Sorted afterwards, those with a face that is said to be made neutral by a partly filled plane, or with a warning of a field, did no better than predicting no change, and those with a gap of over 6 eV were about 1.2 eV off. The work and the dipole are unchecked. About a fifth of the library was added after this comparison: most of its magnets, ordered alloys and semimetals, every crystal of over 24 atoms, and those with Pr, Nd or a noble gas.", "properties": {"valence offset": {"bar": "missed, with a mean error in a change of 0.92 eV, against a bar of 0.35 and 1.76 for predicting no change", "least_change_taken_as_resolved": "0.95 eV"}, "conduction offset": {"bar": "missed, with a mean error in a change of 0.70 eV, against a bar of 0.35 and 1.42 for predicting no change", "least_change_taken_as_resolved": "0.95 eV"}}}, "known_limit": "Our DFT code often warns that a k-mesh, which is shifted off Γ, lacks the crystal's symmetry. For 107 bulk crystals with that warning, the HSE06 gaps were within 0.1 eV of VASP's. Its effect on the slabs is untested.", "warnings": ["HSE06 can miss a magnet's gap by over 1 eV. It makes those of iron(III)'s and chromium(III)'s oxides too wide, and those of manganese(II)'s compounds too narrow.", "Nothing tests how far the two crystals would react in time, or whether this interface could be grown. Other faces, endings or oxygen contents can give very different values."], "caution": "Some of these results are doubtful; see the notes after them.", "substrate": {"formula": "GaN", "space_group": "F-43m", "lattice_lengths_A": [4.497, 4.497, 4.497], "face": "(110)", "cells_in_the_ending": 1, "outer_planes_before_relaxing": "GaN, GaN at 1.6 Å", "on_the_relaxed_bare_face": "each element's outermost atom lies at a depth of 0.0 Å for N and 0.2 Å for Ga", "hse06_gap_eV": 3.0, "r2scan_rvv10_gap_without_spin_orbit_coupling_eV": 2.14, "spin_orbit_coupling_included": true, "bare_ionisation_energy_eV": 6.66, "bare_electron_affinity_eV": 3.66}, "film": {"formula": "BiFeO3", "space_group": "R3c", "lattice_lengths_A": [5.558, 5.558, 13.717], "face": "(11-20)", "cells_in_the_ending": 1, "outer_planes_before_relaxing": "O₂, O at 0.9 Å, Bi₂Fe₂ at 1.3 Å, O at 1.7 Å (the cut goes through a plane of O₃, and leaves it partly filled, with O₂)", "on_the_relaxed_bare_face": "each element's outermost atom lies at a depth of 0.0 Å for O, 0.6 Å for Bi and 1.2 Å for Fe", "space_group_note": "The group is that without the spins. The cell was relaxed in a magnetic order of lower symmetry.", "note": "The lattice lengths are the unstrained crystal's, and the bare levels the strained film's.", "hse06_gap_eV": 3.37, "r2scan_rvv10_gap_without_spin_orbit_coupling_eV": 1.89, "spin_orbit_coupling_included": false, "bare_ionisation_energy_eV": 6.17, "bare_electron_affinity_eV": 2.79}, "fit": "1 cell of BiFeO₃(11-20) on 3 of GaN(110), with [1-10-1] along [1-1-2], in 42.9 Å² and 142 atoms; the film is strained by −0.9% and −1.7% in the plane and +0.8% along its normal", "values": {"valence_offset_eV": -0.55, "conduction_offset_eV": -0.18, "work_of_separation_J_per_m2": 2.24, "shortest_distance_across_A": 1.87, "interface_dipole_eV": -1.05, "alignment": "staggered (type II), with the lower conduction edge in BiFeO₃ and the higher valence edge in GaN"}, "standard_errors": {"valence_offset_eV": 0.01, "conduction_offset_eV": 0.01}, "definitions": {"valence_offset_eV": "The film's valence edge less the substrate's.", "conduction_offset_eV": "The film's conduction edge less the substrate's.", "work_of_separation_J_per_m2": "The energy to part the interface into two relaxed slabs, with the film still strained.", "shortest_distance_across_A": "The shortest distance between an atom of the substrate and one of the film.", "interface_dipole_eV": "How far joining raises the film's levels against the substrate's, from where a common vacuum level puts them.", "standard_errors": "Rough allowances for tied endings or joined cells, a field in a slab, charge in r²SCAN's bands or a semimetal's gap on the k-mesh. They aren't statistical, and leave out the method's own error."}, "search": ["the learned potential PET-MAD, with D3's dispersion, relaxed 96 placings of 3 pairs of endings, and has a work of separation of 2.41 J/m² for this one, against its own bare slabs", "GaN ends, before relaxing and in one cell of its face, in GaN, GaN at 1.6 Å", "BiFeO₃ ends, before relaxing and in one cell of its face, in O₂, O at 0.9 Å, Bi₂Fe₂ at 1.3 Å, O at 1.7 Å (the cut goes through a plane of O₃, and leaves it partly filled, with O₂)", "the potential has no spin, and was given Ga in place of Fe"], "other_endings": ["with BiFeO₃ ending in O, O at 0.4 Å, O at 1.1 Å, Bi₂Fe₂ at 1.5 Å (the cut goes through a plane of O₃, and leaves it partly filled, with O), the search's own cells rank 0.05 J/m² behind in the same DFT, and that pair was taken no further", "with BiFeO₃ ending in O, O at 0.4 Å, O at 1.3 Å, Bi₂Fe₂ at 1.7 Å (the cut goes through a plane of O₂, and leaves it partly filled, with O), the search's own cells rank 0.12 J/m² behind in the same DFT, and that pair was taken no further", "another pair of endings ties with the first, in this ranking or in the potential's alone, so its values could have come first"], "bonding": "shortest distance across 1.87 Å (O–Ga, the film's atom first); contacts within 1.17 times their covalent radii and 0.7 Å of both atoms' shortest: O–Ga 7.0 per nm² at 1.87–1.96 Å, Fe–N 2.3 per nm² at 2.11 Å, Bi–N 2.3 per nm² at 2.38 Å", "magnetism": ["bulk BiFeO₃ is antiferromagnetic, with 4.0 µB on Fe, which came lowest from 6 collinear starts in VASP's r²SCAN before it was relaxed, by 89 meV for each magnetic atom; longer and non-collinear orders weren't tried, and the real crystal's may differ", "in our DFT code's spheres, which differ from VASP's, its magnetic atoms nearest the interface have 3.7 µB on Fe, against 3.4 to 3.6 µB on Fe at the bare face; inside the slab they have 3.7 µB on Fe", "BiFeO₃'s cells are counted as magnetic ones, and its slab's moments needn't cancel", "BiFeO₃'s edges leave out spin–orbit coupling", "with spins started as in the bulk, the joined cell has 0.0 µB, and its parts 0.0"], "moments_of_the_structures_atoms_bohr_magnetons": [0.0, -0.0, -0.0, -0.0, -0.0, -0.0, -0.0, -0.0, -0.0, -0.0, -0.0, -0.0, -0.0, -0.0, -0.0, -0.0, 0.0, 0.0, -0.0, -0.0, -0.0, -0.0, 0.0, 0.0, 0.0, -0.0, -0.0, -0.0, -0.0, -0.0, 0.0, 0.0, 0.0, -0.0, -0.0, 0.0, 0.0, -0.0, 0.0, 0.0, 0.0, -0.0, 0.0, 0.0, 0.0, -0.01, -0.0, 0.03, -0.0, -0.0, -0.0, -0.0, -0.0, -0.0, -0.0, -0.0, -0.0, -0.0, 0.0, -0.0, -0.0, -0.0, -0.0, -0.0, -0.0, -0.0, -0.0, -0.01, -0.0, 0.0, -0.01, -0.11, -0.19, 0.22, -0.16, -0.0, -0.0, 3.46, -3.49, 0.02, 0.16, 0.07, 0.02, -0.05, -0.07, -0.0, 0.0, 3.66, -3.71, 0.05, 0.06, 0.04, -0.07, -0.06, -0.06, -0.0, 0.0, 3.71, -3.71, 0.05, 0.05, 0.07, -0.07, -0.06, -0.06, -0.0, 0.0, 3.71, -3.71, 0.06, 0.06, 0.06, -0.07, -0.05, -0.06, -0.0, 0.0, 3.72, -3.71, 0.06, 0.07, 0.04, -0.06, -0.05, -0.06, -0.0, -0.0, 3.68, -3.69, 0.05, 0.09, 0.14, -0.07, -0.03, -0.03, -0.0, 0.0, 3.66, -3.74, 0.06, -0.1, 0.14], "structure": {"cell_A": [[3.18, 4.497, 0.0], [-6.359, 4.497, 0.0], [0.0, 0.0, 51.2]], "symbols": "Ga N Ga N Ga N Ga N Ga N Ga N Ga N Ga N Ga N Ga N Ga N Ga N Ga N Ga N Ga N Ga N Ga N Ga N Ga N Ga N Ga N Ga N Ga N Ga N Ga N Ga N Ga N Ga N Ga N Ga N Ga N Ga N Ga N Ga N Ga N Ga N O O O Bi Bi Fe Fe O O O O O O Bi Bi Fe Fe O O O O O O Bi Bi Fe Fe O O O O O O Bi Bi Fe Fe O O O O O O Bi Bi Fe Fe O O O O O O Bi Bi Fe Fe O O O O O O Bi Bi Fe Fe O O O", "substrate_atoms": 72, "positions_from_the_learned_potential_A": [[-1.59, 6.96, 6.98], [-3.18, 3.36, 6.75], [-3.18, 4.51, 8.31], [-1.59, 5.61, 8.35], [-1.59, 6.75, 9.96], [-3.18, 7.88, 9.93], [-3.18, 4.5, 11.53], [-1.59, 5.62, 11.53], [-1.59, 6.74, 13.12], [-3.18, 7.87, 13.12], [-0.0, 4.5, 14.71], [-1.59, 5.62, 14.71], [-1.59, 6.74, 16.3], [-3.18, 3.37, 16.3], [-3.18, 4.5, 17.89], [-1.59, 5.62, 17.89], [-1.59, 6.75, 19.47], [-3.18, 7.87, 19.46], [-3.17, 4.49, 21.05], [-1.59, 5.63, 21.05], [-1.61, 6.77, 22.67], [-3.2, 7.88, 22.6], [-3.21, 4.6, 24.12], [-1.58, 5.59, 24.15], [1.59, 2.47, 6.98], [-3.18, 7.86, 6.75], [0.0, 0.02, 8.31], [-4.77, 5.61, 8.35], [1.59, 2.26, 9.96], [0.0, 3.38, 9.93], [0.0, 0.0, 11.53], [-4.77, 5.62, 11.53], [1.59, 2.25, 13.12], [0.0, 3.37, 13.12], [-3.18, 4.5, 14.71], [-4.77, 5.62, 14.71], [1.59, 2.25, 16.3], [-3.18, 7.87, 16.3], [0.0, 0.0, 17.89], [-4.77, 5.62, 17.89], [-4.77, 6.74, 19.48], [-0.0, 3.36, 19.46], [0.0, 0.01, 21.04], [-4.76, 5.61, 21.05], [-4.76, 6.73, 22.67], [0.0, 3.33, 22.58], [-6.3, 4.53, 24.14], [-4.78, 5.66, 24.25], [-1.59, 2.47, 6.98], [0.0, 3.36, 6.75], [0.0, 4.51, 8.31], [1.59, 5.61, 8.35], [-1.59, 2.26, 9.96], [-3.18, 3.38, 9.93], [-0.0, 4.5, 11.53], [-1.59, 1.12, 11.53], [-1.59, 2.25, 13.12], [-3.18, 3.37, 13.12], [3.18, 4.5, 14.71], [1.59, 5.62, 14.71], [-1.59, 2.25, 16.3], [-0.0, 3.37, 16.3], [-0.0, 4.5, 17.89], [-1.59, 1.12, 17.89], [-1.59, 2.24, 19.48], [-3.18, 3.37, 19.47], [-0.01, 4.5, 21.02], [1.58, 5.62, 21.09], [-1.6, 2.24, 22.7], [-3.18, 3.35, 22.65], [-0.04, 4.53, 24.04], [1.57, 5.58, 24.36], [0.27, 5.08, 44.32], [-3.95, 5.6, 44.45], [-0.16, 1.58, 43.95], [1.43, 2.89, 43.6], [-1.54, 5.17, 43.19], [-4.53, 4.45, 43.19], [-1.86, 1.78, 43.4], [-2.96, 3.33, 43.2], [-0.47, 3.59, 42.06], [-2.63, 8.16, 42.13], [-4.22, 5.84, 41.79], [1.18, 5.8, 41.58], [-1.39, 5.91, 40.91], [-2.99, 3.03, 40.49], [0.16, 0.83, 40.54], [0.18, 4.46, 40.53], [-3.07, 6.78, 40.56], [1.85, 3.6, 40.14], [-5.12, 3.63, 39.41], [-0.98, 3.65, 39.22], [0.63, 5.89, 39.05], [-3.58, 5.89, 38.89], [0.24, 1.39, 38.12], [1.74, 3.07, 37.75], [-1.43, 5.32, 37.75], [-4.62, 4.52, 37.76], [-1.44, 2.27, 37.74], [-2.94, 3.64, 37.38], [-0.4, 3.64, 36.61], [-2.55, 8.14, 36.45], [-4.14, 5.89, 36.25], [1.19, 5.89, 36.09], [-1.35, 5.89, 35.32], [-3.02, 3.07, 34.95], [0.16, 0.83, 34.95], [0.15, 4.52, 34.96], [-3.03, 6.76, 34.94], [1.83, 3.64, 34.58], [-1.99, 8.14, 33.81], [-0.96, 3.65, 33.65], [0.63, 5.89, 33.45], [-3.58, 5.89, 33.29], [0.24, 1.39, 32.52], [1.74, 3.07, 32.15], [-1.43, 5.32, 32.15], [-4.62, 4.52, 32.16], [-1.44, 2.27, 32.14], [-2.94, 3.64, 31.78], [-0.4, 3.64, 31.01], [-2.6, 8.16, 30.87], [-4.13, 5.91, 30.67], [-1.94, 1.4, 30.43], [-1.3, 5.91, 29.71], [-2.88, 3.11, 29.23], [0.19, 0.86, 29.4], [0.12, 4.55, 29.44], [-2.97, 6.78, 29.4], [1.82, 3.7, 29.01], [-1.95, 8.11, 28.31], [-0.91, 3.7, 28.15], [0.64, 6.07, 27.52], [-3.67, 5.89, 27.78], [0.2, 1.3, 26.91], [1.59, 3.1, 26.79], [-1.55, 5.43, 26.58], [-4.82, 4.43, 26.65], [-1.4, 2.02, 26.09], [-3.17, 3.89, 25.93], [-0.49, 3.6, 25.61], [-2.81, 7.88, 25.61]], "relaxed_positions_A": [[-1.59, 6.96, 6.98], [-3.18, 3.36, 6.75], [-3.18, 4.51, 8.31], [-1.59, 5.61, 8.35], [-1.59, 6.75, 9.96], [-3.18, 7.88, 9.93], [-3.18, 4.5, 11.53], [-1.59, 5.62, 11.53], [-1.59, 6.74, 13.12], [-3.18, 7.87, 13.12], [0.0, 4.5, 14.71], [-1.59, 5.62, 14.71], [-1.59, 6.74, 16.3], [-3.18, 3.37, 16.3], [-3.18, 4.5, 17.89], [-1.59, 5.62, 17.89], [-1.59, 6.75, 19.47], [-3.18, 7.87, 19.47], [-3.17, 4.5, 21.05], [-1.59, 5.63, 21.06], [-1.61, 6.78, 22.66], [-3.18, 7.91, 22.63], [-3.19, 4.56, 24.12], [-1.57, 5.59, 24.15], [1.59, 2.47, 6.98], [-3.18, 7.86, 6.75], [0.0, 0.02, 8.31], [-4.77, 5.61, 8.35], [1.59, 2.26, 9.96], [0.0, 3.38, 9.93], [0.0, 0.0, 11.53], [-4.77, 5.62, 11.53], [1.59, 2.25, 13.12], [0.0, 3.37, 13.12], [-3.18, 4.5, 14.71], [-4.77, 5.62, 14.71], [1.59, 2.25, 16.3], [-3.18, 7.87, 16.3], [0.0, 0.0, 17.89], [-4.77, 5.62, 17.89], [-4.76, 6.74, 19.48], [0.0, 3.37, 19.46], [0.01, 0.02, 21.04], [-4.75, 5.62, 21.07], [-4.73, 6.74, 22.7], [0.03, 3.33, 22.59], [-6.3, 4.59, 24.17], [-4.73, 5.67, 24.31], [-1.59, 2.47, 6.98], [0.0, 3.36, 6.75], [0.0, 4.51, 8.31], [1.59, 5.61, 8.35], [-1.59, 2.26, 9.96], [-3.18, 3.38, 9.93], [0.0, 4.5, 11.53], [-1.59, 1.12, 11.53], [-1.59, 2.25, 13.12], [-3.18, 3.37, 13.12], [3.18, 4.5, 14.71], [1.59, 5.62, 14.71], [-1.59, 2.25, 16.3], [0.0, 3.37, 16.3], [0.0, 4.5, 17.89], [-1.59, 1.12, 17.89], [-1.59, 2.25, 19.48], [-3.18, 3.37, 19.47], [-0.0, 4.5, 21.03], [1.59, 5.63, 21.09], [-1.58, 2.25, 22.7], [-3.17, 3.35, 22.64], [0.01, 4.57, 24.02], [1.59, 5.63, 24.37], [0.28, 5.09, 44.33], [-3.93, 5.61, 44.46], [-0.15, 1.6, 43.95], [1.44, 2.9, 43.61], [-1.53, 5.19, 43.2], [-4.52, 4.46, 43.2], [-1.84, 1.8, 43.41], [-2.95, 3.35, 43.21], [-0.46, 3.61, 42.07], [-2.62, 8.18, 42.14], [-4.21, 5.86, 41.8], [1.19, 5.81, 41.58], [-1.38, 5.92, 40.91], [-2.98, 3.04, 40.5], [0.17, 0.85, 40.55], [0.19, 4.47, 40.54], [-3.06, 6.79, 40.56], [1.86, 3.61, 40.15], [-5.11, 3.64, 39.42], [-0.97, 3.66, 39.22], [0.64, 5.91, 39.05], [-3.57, 5.9, 38.9], [0.25, 1.41, 38.13], [1.76, 3.09, 37.76], [-1.42, 5.34, 37.76], [-4.61, 4.53, 37.76], [-1.43, 2.28, 37.75], [-2.93, 3.65, 37.39], [-0.39, 3.65, 36.62], [-2.54, 8.16, 36.46], [-4.13, 5.91, 36.25], [1.2, 5.9, 36.1], [-1.34, 5.9, 35.33], [-3.01, 3.09, 34.96], [0.17, 0.84, 34.96], [0.16, 4.53, 34.97], [-3.02, 6.78, 34.95], [1.84, 3.65, 34.59], [-1.98, 8.15, 33.82], [-0.95, 3.66, 33.66], [0.64, 5.91, 33.45], [-3.57, 5.9, 33.3], [0.25, 1.41, 32.53], [1.76, 3.09, 32.16], [-1.42, 5.34, 32.16], [-4.61, 4.53, 32.17], [-1.43, 2.28, 32.15], [-2.93, 3.65, 31.79], [-0.39, 3.65, 31.02], [-2.63, 8.17, 30.88], [-4.19, 5.93, 30.66], [-1.92, 1.41, 30.43], [-1.36, 5.86, 29.76], [-2.92, 3.1, 29.27], [0.13, 0.84, 29.38], [0.08, 4.54, 29.35], [-3.01, 6.74, 29.38], [1.81, 3.68, 28.95], [-1.95, 8.06, 28.28], [-1.04, 3.64, 28.12], [0.55, 5.99, 27.66], [-3.67, 5.82, 27.71], [0.12, 1.3, 26.92], [1.62, 3.06, 26.7], [-1.54, 5.48, 26.52], [-4.78, 4.45, 26.65], [-1.49, 2.18, 26.21], [-3.06, 3.76, 25.9], [-0.38, 3.67, 25.62], [-2.78, 7.88, 25.59]], "largest_force_eV_per_A": 0.038}, "notes_on_the_results": {"warnings": ["BiFeO₃'s bare levels, and so the dipole, are those of its partly filled plane, and may be far from a real surface's. So may the line-up, where the crystals hardly bond.", "Alone, the slab of BiFeO₃ has rearranged, moving an atom of O by 2.6 Å. Its bare levels are that slab's, and the work is measured against it.", "The joined cell is the search's own, and wasn't started again from the lower bare film, so it may not be the lowest. A lower one would have a higher work, and could have another line-up and dipole.", "The comparison with measurements had each search's own bare slabs and joined cell, so it doesn't test a work that is found this way."]}, "run_times": ["structure search with the learned potential PET-MAD and D3 (142 atoms): 669 s on 16 vCPUs (AMD EPYC).", "r²SCAN+rVV10 potentials and edges of a bulk crystal in our DFT code, 2 runs (2 to 10 atoms): 6 to 40 s each on 16 vCPUs (AMD EPYC).", "HSE06 band edges of a bulk crystal in our DFT code, 2 runs (2 to 10 atoms): 4 to 28 s each on 16 vCPUs (AMD EPYC).", "r²SCAN+rVV10 relaxation of a slab in our DFT code, 7 runs (70 to 142 atoms): 56 to 1,260 s each on 16 vCPUs (AMD EPYC, Intel Xeon).", "r²SCAN+rVV10 single point of a slab in our DFT code, 3 runs (142 atoms): 275 to 490 s each on 60 vCPUs (Intel Xeon).", "r²SCAN+rVV10 single point of a slab in our DFT code, 4 runs (70 to 72 atoms): 74 to 167 s each on 16 vCPUs (AMD EPYC, Intel Xeon).", "r²SCAN+rVV10 relaxation of the film that starts from the table's slab in our DFT code (70 atoms): 173 s on 16 vCPUs (Intel Xeon).", "r²SCAN+rVV10 single point of the film that starts from the table's slab in our DFT code (70 atoms): 355 s on 16 vCPUs (Intel Xeon).", "HSE06 band edges of GaN, at listed points and over the zone, in our DFT code (2 atoms): 10 s on 16 vCPUs (Intel Xeon).", "HSE06 band edges of BiFeO₃, at listed points and over the zone, in our DFT code (10 atoms): 37 s on 16 vCPUs (Intel Xeon)."]}